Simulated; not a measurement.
{"reaction": "TiBr2I2 + HI → TiBrI3 + HBr", "what": "Protolysis in the gas: the I of HI takes the place of Br on Ti, and that leaves with its H.", "about": "One reaction of two uncharged molecules in the gas. The first is a precursor for atomic layer or chemical vapour deposition, a fragment of one or the product of its earlier exchanges, and the other a co-reactant, etchant, by-product or radical that it may meet. Such reactions run where doses overlap, and are only analogues of those on a surface. The reaction was listed by rule, so the same pair may react faster in another way, and its molecules may never have been made. Each is taken as a monomer, though some, such as BH3 and many of Al's, dimerise. Formulas show which atoms are joined, and no multiple bonds.", "method": {"program": "PySCF 2.15.1, in Gaussian basis sets with density fitting. Elements beyond Kr have scalar-relativistic core potentials, and lighter ones no relativity.", "search": "The learned potential OrbMol-v2 searched each molecule's shapes, conformers and spins. It sought the path from random guesses with the bonds half made, and by drawing the free molecules together, and followed each saddle down on both sides. Isomers of one complex are taken to interconvert freely.", "structures": "The lowest few forms of each molecule and the lowest path's saddles were relaxed in ωB97X-D3(BJ), in def2-TZVP with def2-SVP on C and H. So were that path's intermediates, and the reactants' complex and the deepest one where the potential binds them by over 34 kJ/mol, in one whole spin. That functional also gave the harmonic vibrations (by finite differences), the dipoles, the Mayer bond orders and the Hirshfeld charges, whose free atoms are spherical, spin-restricted Hartree–Fock ones.", "energies": "Single points on those structures in def2-TZVPD, with no counterpoise correction. ωB97M-V is the main method, and each molecule has the spin that is lowest in it. Open shells are unrestricted, and so is a singlet saddle, pair's complex or molecule with a partly filled d shell, where ωB97X-D3(BJ) finds that lower. Those states were tested for stability only in that functional, from which the others start. The d⁰ molecules of Cr, Ru and Os were tested too, unless a doubt says otherwise, but are taken as open shells only where all four functionals prefer that by 8 kJ/mol or more, since exact exchange favours it. Other singlet molecules are restricted and untested. r²SCAN has no exact exchange, and usually puts barriers too low. Spin–orbit coupling is left out, but for the levels of free O, OH and halogen atoms, which are from separate first-order PBE0 runs in our DFT code.", "CCSD(T)": "On restricted Hartree–Fock orbitals with a frozen core, in def2-TZVPP, plus MP2's change on going to def2-QZVPP. It isn't extrapolated to a complete basis. Transition metals' outer s and p shells, and the d shells of Ga to Br and In to I, are correlated in these valence bases with no counterpoise correction, which overbinds their saddles and complexes (by up to 26 kJ/mol, or 39%, in a few tests in MP2).", "thermal_terms": "Ideal gases at 1 bar, of rigid rotors with unscaled harmonic vibrations, each in one conformer. The entropy of modes under about 100 cm⁻¹ is damped by Grimme's formula. All the methods share these terms.", "rates": "Transition-state theory from the free reactants over each saddle, with Eckart's tunnelling. That is in series with their meeting, as hard spheres 5 Å across, and with the products' parting, by detailed balance with such a meeting (or for a single product, with its falling apart at kT/h). They're forward rates, in the limit of high pressure, with any complex in a steady state. An error of 10 kJ/mol changes one eightfold at 300 °C. The shared entropies' error can be tenfold too, and isn't in the spread."}, "known_errors": ["Against measurements on small molecules, ωB97M-V missed three of our five marks. Its reaction enthalpies are off by 7 kJ/mol on average (8%) in 27 cases with no transition metal, which passed, and by 20 (24%) in 14 with one, which missed. Its 16 rates of abstraction are off threefold on average, which passed. Its 12 other rates are off twentyfold, and their changes between like cases by 106%, which missed. The worst are its only two of transition metals: Ti(NMe2)4 with NH3 is ten million times too slow, for no known reason, and Fe(CO)4 with H2, which changes spin, 20,000 times too fast. Its 20 activation energies are off by 7 kJ/mol (42%), which missed. In that order CCSD(T), which lacks that Ti case, is off by 6%, 16%, elevenfold, eightfold and 21%. Four more cases have no calculated rate. Nearly all the rates are of silanes and germanes, and none is of Mo, W, Ru, Rh or Ir, nor of an exchange between centres, a silylation, an addition to an oxo or a transfer of O.", "In 47 random cases with a rate, most of them small, a separate search from other random starts gave one over ten times higher in 1 (2%), by 300,000 times, and over ten times lower in 2.", "DFT refines only the potential's lowest saddle for a stage, unless that fails. "], "molecules": {"TiBr2I2": {"spin": "singlet", "reacting_bonds": ["Ti–Br 2.30 Å, order 1.24"], "dipole_D": 0.43, "symmetry_number": 2}, "HI": {"spin": "singlet", "reacting_bonds": ["H–I 1.61 Å, order 0.99"], "dipole_D": 0.51, "symmetry_number": 1}, "TiBrI3": {"spin": "singlet", "reacting_bonds": ["Ti–I 2.49 Å, order 1.33"], "dipole_D": 0.37, "symmetry_number": 3}, "HBr": {"spin": "singlet", "reacting_bonds": ["H–Br 1.42 Å, order 0.99"], "dipole_D": 0.95, "symmetry_number": 1}}, "reaction_enthalpy_at_298_K_kJ_mol": {"ωB97M-V": 13.1, "PW6B95-D3(BJ)": 8.3, "PBE0-D3(BJ)": 8.5, "r²SCAN-D4": 11.1, "CCSD(T)": 6.4, "range": "6.7 kJ/mol, 71% of their mean size", "signs": "agree"}, "of_which_zero_point_kJ_mol": 1.3, "reaction_entropy_at_298_K_J_mol_K": -5.7, "ωB97M-V_reaction_free_energy_at_1_bar_kJ_mol": {"100 °C": 15.3, "200 °C": 16.0, "300 °C": 16.7, "400 °C": 17.5}, "paths": [{"whole_spin": "singlet", "tries": 192, "path": "The lowest found. A lower one may exist.", "stages": [{"saddle_between": "the reactants' complex and the products' complex, by descents in DFT", "imaginary_mode_cm-1": "546i", "enthalpy_over_the_free_reactants_at_298_K_kJ_mol": {"ωB97M-V": 71.6, "PW6B95-D3(BJ)": 51.8, "PBE0-D3(BJ)": 45.1, "r²SCAN-D4": 50.4, "CCSD(T)": 61.0, "range": "26.5 kJ/mol, 47% of their mean size", "signs": "agree"}, "of_which_zero_point_kJ_mol": -3.7, "entropy_at_298_K_J_mol_K": -139.8, "parting": ["Ti–Br 2.57 Å, order 0.72", "H–I 1.82 Å, order 0.54"], "forming": ["Ti–I 2.81 Å, order 0.70", "H–Br 1.74 Å, order 0.39"], "charge_on_the_first_reactants_atoms_e": -0.07, "structure_Å": "Ti 0.00 0.00 0.00; Br -0.89 1.99 -0.80; Br 0.64 -2.44 -0.48; I -2.13 -0.92 1.01; I 1.36 0.62 1.98; I 1.94 0.26 -2.01; H 1.69 -1.46 -1.47"}]}], "rates": {"°C": [100, 200, 300, 400], "log10_rate_constant_cm3_per_molecule_and_s": {"ωB97M-V": [-23.7, -21.4, -19.9, -18.8], "PW6B95-D3(BJ)": [-20.9, -19.2, -18.1, -17.3], "PBE0-D3(BJ)": [-20.0, -18.5, -17.5, -16.7], "r²SCAN-D4": [-20.7, -19.1, -18.0, -17.2], "CCSD(T)": [-22.2, -20.2, -18.9, -18.0], "range": [3.7, 2.9, 2.4, 2.1]}, "ωB97M-V_log10_chance_per_collision": [-14.0, -11.8, -10.3, -9.3], "ωB97M-V_limited_at_300_°C_by": "a saddle", "ωB97M-V_tunnelling_factor_at_the_highest_saddle": [1.2, 1.1, 1.1, 1.1]}, "run_times": ["search over shapes, conformers and spins, with the learned potential OrbMol-v2, 4 runs (2 to 5 atoms): 7 to 31 s each on 4 vCPUs (AMD EPYC, Intel Xeon).", "ωB97X-D3(BJ) relaxations and vibrations, and single points in four functionals, in PySCF, 2 runs (5 atoms): 521 to 823 s each on 8 vCPUs (AMD EPYC).", "ωB97X-D3(BJ) relaxations and vibrations, and single points in four functionals, in PySCF, 2 runs (2 atoms): 10 to 11 s each on 4 vCPUs (AMD EPYC).", "search for a reaction's path, with the learned potential OrbMol-v2, 2 runs (7 atoms): 102 to 145 s each on 16 vCPUs (AMD EPYC, Intel Xeon).", "ωB97X-D3(BJ) saddle search and vibrations, and single points in four functionals, in PySCF (7 atoms): 4,493 s on 8 vCPUs (AMD EPYC).", "CCSD(T) in a triple-zeta basis, and MP2 in that and a quadruple-zeta one, in PySCF (7 atoms): 8,768 s on 32 vCPUs (Intel Xeon).", "CCSD(T) in a triple-zeta basis, and MP2 in that and a quadruple-zeta one, in PySCF, 2 runs (5 atoms): 1,026 to 2,049 s each on 16 vCPUs (AMD EPYC).", "CCSD(T) in a triple-zeta basis, and MP2 in that and a quadruple-zeta one, in PySCF, 2 runs (2 atoms): 5 to 6 s each on 4 vCPUs (AMD EPYC)."]}